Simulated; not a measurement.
{"series": "Competing phases: a (110) superlattice of perovskite SrTiO₃ and BaTiO₃, stress-free", "what_changes": "the number of planes of each", "about": "These values are gathered from the members' own records, and the series may have further members that aren't given here. A pair of members is compared in the methods that have both. The methods disagree on it if two put it in opposite orders, each by more than any stated margin, and it's otherwise too close to tell if one is within that margin. Signs are counted likewise. A percentage is null where the mean size is within the margin. Agreement between methods doesn't show that they're right.", "quantities": [{"quantity": "its energy over the compounds into which it could split, in meV per formula unit", "methods_and_checks": ["DFT in VASP at 0 K, in small ordered cells, from structures that the learned potential PET-MAD proposed. Each functional has its own relaxations, but for HSE06, which is on the r²SCAN+rVV10 structures. For such cells it has no check against measurements."], "members": [{"member": "3 and 1", "r²SCAN+rVV10": 19.0, "PBEsol": 16.9, "LDA": 20.0, "HSE06": 17.7}, {"member": "1 and 1", "r²SCAN+rVV10": 30.9, "PBEsol": 24.1, "LDA": 26.9, "HSE06": 31.4}, {"member": "2 and 2", "r²SCAN+rVV10": 21.6, "PBEsol": 17.3, "LDA": 19.5, "HSE06": 21.6}, {"member": "1 and 3", "r²SCAN+rVV10": 18.7, "PBEsol": 14.3, "LDA": 15.5, "HSE06": 18.8}], "agreement": {"margin": 1.5, "all methods": {"on_each_member's_sign": {"agree": 4, "disagree": 0}, "on_each_pair's_order": {"agree": 4, "disagree": 0, "too_close_to_tell": 2}}, "PBEsol against r²SCAN+rVV10": {"on_each_member's_sign": {"agree": 4, "disagree": 0}, "on_each_pair's_order": {"agree": 4, "disagree": 0, "too_close_to_tell": 2}, "mean_difference": -4.4, "mean_absolute_difference_as_percent_of_the_mean_size": 19.5, "mean_absolute_difference_in_changes_between_members_as_percent_of_their_mean_size": 36.2}, "LDA against r²SCAN+rVV10": {"on_each_member's_sign": {"agree": 4, "disagree": 0}, "on_each_pair's_order": {"agree": 4, "disagree": 0, "too_close_to_tell": 2}, "mean_difference": -2.08, "mean_absolute_difference_as_percent_of_the_mean_size": 11.4, "mean_absolute_difference_in_changes_between_members_as_percent_of_their_mean_size": 41.1}, "HSE06 against r²SCAN+rVV10": {"on_each_member's_sign": {"agree": 4, "disagree": 0}, "on_each_pair's_order": {"agree": 5, "disagree": 0, "too_close_to_tell": 1}, "mean_difference": -0.175, "mean_absolute_difference_as_percent_of_the_mean_size": 2.1, "mean_absolute_difference_in_changes_between_members_as_percent_of_their_mean_size": 14.0}}}]}